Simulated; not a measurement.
{"formula": "Sc6Ni5Ge", "space_group": "Cmmm", "property": "plasma frequency and Fermi velocity", "method": {"name": "r²SCAN", "program": "The DFT code and BoltzTraP2 26.3.1", "known_error": "In our tests on 28 metals, its plasma frequencies missed the measured ones by 13% in the median and were mostly too high, most of all in the magnets Fe and FeSn, at 1.7 and 2.6 times the measured."}, "notes": ["BoltzTraP2 interpolated the bands from 3381 irreducible k-points. The sums over the Fermi surface are at 300 K, without spin–orbit coupling. The plasma frequency is Drude's, unscreened. All electrons are taken to have one mean free path λ, which isn't calculated. Correlations that make electrons heavier are left out."], "structure": {"cell": {"a": 4.493, "b": 13.493, "c": 6.374}, "sites": [["Sc", "4k", 0, 0, 0.2406], ["Sc", "8n", 0, 0.3296, 0.2456], ["Ni", "2b", 0.5, 0, 0], ["Ni", "4i", 0, 0.1643, 0], ["Ni", "4j", 0, 0.167, 0.5], ["Ge", "2c", 0.5, 0, 0.5]], "relaxed_in": "r²SCAN", "starting_structure": "a guess, made by putting other elements into a known structure and scaling its cell"}, "values": {"plasma_frequency_eV": 4.32, "rms_fermi_velocity_1e5_m_per_s": 4.18, "resistivity_times_mean_free_path_1e-16_ohm_m2": 11.8, "lowest_plasma_frequency_eV": 4.17, "highest_plasma_frequency_eV": 4.43, "resistivity_times_mean_free_path_along_best_axis_1e-16_ohm_m2": 11.1, "resistivity_times_mean_free_path_along_worst_axis_1e-16_ohm_m2": 12.5}, "ground_state": {"method": "r²SCAN", "program": "dft", "energy_above_hull_meV_per_atom": 57, "magnetic_order": "none"}, "notes_on_the_results": {"notes": ["The plasma frequency is 4.43 eV along a, 4.35 along c and 4.17 along b, with a root mean square of 4.32. On their own k-mesh, these sums have 0.66 states per eV and atom at the Fermi level.", "The resistivity times λ is 11.1 × 10⁻¹⁶ Ω m² along a, 11.9 along c and 12.5 along b, with a harmonic mean of 11.8.", "The remaining notes are on the crystal's structure and ground state.", "The crystal's relaxation began in space group P2/m with 12 atoms in the primitive cell, and ended within 0.03 Å of the higher symmetry of space group Cmmm."]}, "run_times": {"this_property": ["r²SCAN single point with band energies, 13 runs (12 atoms, 216 k-points): from 12 s (bands at 83 k-points) to 40 s (bands at 845 k-points) on 16 vCPUs (AMD EPYC), summing to 4.7 min.", "BoltzTraP2, band interpolation and Boltzmann transport, 4 runs (12 atoms, 8 bands): from 5 s (83 irreducible k-points) to 13 s (1,222 irreducible k-points) on 4 vCPUs (AMD EPYC), summing to 30 s.", "BoltzTraP2, band interpolation and Boltzmann transport (12 atoms, 8 bands, 3,381 irreducible k-points): 35 s on 32 vCPUs (Intel Xeon).", "Together these used 96 vCPU-minutes."]}}